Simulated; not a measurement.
{"formula": "Ba2Ca2P2S", "space_group": "I4/mmm", "property": "Seebeck coefficient against doping and temperature", "of": {"carriers": "electrons"}, "method": {"name": "Boltzmann equation at a constant relaxation time, on HSE06's bands with spin–orbit coupling, as our own script fitted them to its levels and r²SCAN's", "program": "The DFT code and BoltzTraP2 26.3.1", "known_error": "In our tests on 16 doped crystals with gaps under 1 eV in r²SCAN, it missed 66 measured coefficients by 20 μV/K in the median, and nine in ten by under 70. Our checks add no k-points between the lines that a note describes, so a value can occasionally be off by several times what they show, above all where many bands cross near an edge, as in a supercell."}, "notes": ["Each mass is that of one parabolic band with as many electrons and the same conductivity or Seebeck coefficient.", "The values without an axis are for grains of all orientations side by side.", "While one sign of carrier conducts, the coefficient depends on how the relaxation time changes with energy, and not on its length. The second set of values has scattering in proportion to the density of states, which in doped crystals missed measurements by more, nearly always falling short, and sometimes had the wrong sign.", "The highest power factor is sought among the dopings of 10¹⁷ to 10²¹ per cm³ that give the coefficient the carriers' own sign, and leave the Fermi level within 0.5 eV of the gap.", "Doping only moves the Fermi level in the static crystal's bands, which is crude at 10²¹ per cm³. Phonon drag and polarons are left out, and whether the crystal can be so doped or so heated isn't calculated."], "caution": "Some of these results are doubtful; see the notes after them.", "values": {"net_doping_per_cm3": [1e+18, 1e+19, 1e+20, 1e+21], "seebeck_coefficient_microvolt_per_K": {"300 K": [-385, -197, -66, null], "600 K": [-482, -288, -122, null], "900 K": [-534, -345, -165, null]}, "seebeck_coefficient_with_scattering_by_density_of_states_microvolt_per_K": {"300 K": [-334, -148, -23, null], "600 K": [-420, -226, -66, null], "900 K": [-474, -280, -107, null]}, "seebeck_coefficient_by_axis_microvolt_per_K": {"a": {"300 K": [-386, -198, -68, null], "600 K": [-485, -290, -126, null], "900 K": [-540, -348, -168, null]}, "c": {"300 K": [-379, -189, -38, null], "600 K": [-450, -254, -63, null], "900 K": [-439, -286, -87, null]}}, "conductivity_over_relaxation_time_1e18_per_ohm_m_s": {"300 K": [0.079, 0.77, 6.4, null], "600 K": [0.07, 0.68, 6.0, null], "900 K": [0.062, 0.61, 5.5, null]}, "conductivity_over_relaxation_time_by_axis_1e18_per_ohm_m_s": {"a": {"300 K": [0.11, 1.1, 9.0, null], "600 K": [0.097, 0.95, 8.4, null], "900 K": [0.088, 0.86, 7.9, null]}, "c": {"300 K": [0.02, 0.19, 1.3, null], "600 K": [0.015, 0.15, 0.98, null], "900 K": [0.011, 0.11, 0.73, null]}}, "undoped_seebeck_coefficient_microvolt_per_K": {"600 K": -328, "900 K": -262}, "undoped_seebeck_coefficient_with_scattering_by_density_of_states_microvolt_per_K": {"600 K": -864, "900 K": -591}, "undoped_seebeck_coefficient_by_axis_microvolt_per_K": {"a": {"600 K": -620, "900 K": -419}, "c": {"600 K": 694, "900 K": 486}}, "undoped_conductivity_over_relaxation_time_1e18_per_ohm_m_s": {"600 K": 0.00013, "900 K": 0.0086}, "undoped_conductivity_over_relaxation_time_by_axis_1e18_per_ohm_m_s": {"a": {"600 K": 0.00015, "900 K": 0.011}, "c": {"600 K": 8.8e-05, "900 K": 0.0045}}, "undoped_carriers_of_each_sign_per_cm3": {"600 K": 1300000000000000.0, "900 K": 9.9e+16}, "fermi_level_above_the_conduction_band_bottom_eV": {"300 K": [-0.05, 0.02, 0.16, null], "600 K": [-0.16, -0.03, 0.14, null], "900 K": [-0.3, -0.11, 0.1, null]}, "conductivity_mass_in_electron_masses": {"300 K": [0.36, 0.37, 0.44, null], "600 K": [0.41, 0.41, 0.47, null], "900 K": [0.46, 0.46, 0.51, null]}, "seebeck_mass_in_electron_masses": {"300 K": [0.43, 0.43, 0.48, null], "600 K": [0.46, 0.46, 0.5, null], "900 K": [0.48, 0.48, 0.5, null]}, "highest_power_factor_over_relaxation_time_1e10_W_per_m_K2_s": {"300 K": 3.3, "600 K": 9.0, "900 K": 15}, "doping_at_that_power_factor_per_cm3": {"300 K": 2e+19, "600 K": 8e+19, "900 K": 1e+20}, "seebeck_coefficient_at_that_power_factor_microvolt_per_K": {"300 K": -135, "600 K": -138, "900 K": -149}, "gap_of_these_bands_eV": 1.13}, "structure": {"cell": {"a": 5.068, "c": 16.823}, "sites": [["Ba", "4e", 0, 0, 0.1817], ["Ca", "4c", 0, 0.5, 0], ["P", "4e", 0, 0, 0.3751], ["S", "2a", 0, 0, 0]], "relaxed_in": "r²SCAN+rVV10", "starting_structure": "a guess, made by putting other elements into a structure that a learned potential had relaxed, and scaling its cell"}, "ground_state": {"method": "r²SCAN+rVV10", "program": "dft", "energy_above_hull_meV_per_atom": 208, "magnetic_order": "none"}, "notes_on_the_results": {"notes": ["The bands are r²SCAN's, corrected by a fit to HSE06's own levels at 55 k-points. Near the edges the fit misses a point that is left out of it by about 3 meV, on average.", "The bands have a gap of 1.13 eV, against a gap of 0.79 eV in r²SCAN with spin–orbit coupling.", "Within 0.3 eV of their bottom, the conduction bands have minima at the zone-boundary point k = (0, 0, 1) (one valley). Here k is in the reciprocal axes of the conventional cell. Valleys with a barrier of under 15 meV between them count as one. Where two bands cross, the interpolation can make the crossing look like a valley.", "The sums count the calculated bands' states within 1.2 eV of the band edges, with BoltzTraP2's limit on the Fermi function's argument (fd._FD_XMAX) set to 60. For the second set, our script finds the mean squared velocity at each energy in bins of 0.005 meV, on up to eight randomly shifted k-meshes.", "BoltzTraP2 interpolated the bands from 309 k-points that symmetry leaves distinct, and misses further points near the edges by about 1 meV. The crystal's lattice planes lie up to 8.4 Å apart, so each k-point near a band edge was put on a line of 12 across the zone, at right angles to those planes. As a check, the sums were repeated with lines of half as many, and with a Fourier series that is smoother from one line to the next, each time with other random shifts. That changes the given tables of Seebeck coefficients and conductivities by 4% or less, with a coefficient's size taken as at least 86 μV/K and at most 500.", "The undoped values hang on the gap, and the coefficient above all on the assumption that electrons and holes have the same relaxation time. At 600 and 900 K they hold only for a perfect crystal, since a real one's defects can outnumber so few carriers. At 300 K so few carriers cross the gap that they aren't given.", "A null Seebeck coefficient at one doping is where the Fermi level would lie over 0.5 eV beyond the gap, which wasn't calculated.", "The remaining notes are on the crystal's structure and ground state.", "At its size, the gap in r²SCAN+rVV10 is typically 20 to 40% too narrow, by our tests, and can be under half the real one."]}, "run_times": {"this_property": ["r²SCAN single point, 2 runs (7 atoms): 8 s (75 k-points) and 10 s (243 k-points) on 4 vCPUs (AMD EPYC).", "r²SCAN single point with band energies, 2 runs (7 atoms, 100 k-points): 9 s (bands at 10 k-points) and 14 s (bands at 62 k-points) on 4 vCPUs (AMD EPYC).", "r²SCAN+SOC single point with band energies, 3 runs (7 atoms, 100 k-points): from 16 s (bands at 51 k-points) to 24 s (bands at 69 k-points) on 16 vCPUs (Intel Xeon), summing to 58 s.", "r²SCAN+SOC single point with band energies (7 atoms, 100 k-points, bands at 8 k-points): 18 s on 4 vCPUs (Intel Xeon).", "Gaussian-process model of a hybrid's correction to the bands, 3 runs: 1 to 2 s each on 4 vCPUs (Intel Xeon), summing to 4 s.", "HSE06+SOC single point with band energies, 2 runs (7 atoms, 32 k-points, light settings): 83 s (bands at 20 k-points) and 1.7 min (bands at 27 k-points) on 16 vCPUs (Intel Xeon).", "r²SCAN+SOC single point with band energies (7 atoms, 100 k-points, bands at 189 k-points): 2.3 min on 16 vCPUs (Intel Xeon).", "BoltzTraP2, band interpolation and Boltzmann transport, 3 runs (7 atoms, 8 bands): from 7 s (249 irreducible k-points) to 8 s (309 irreducible k-points) on 4 vCPUs (AMD EPYC), summing to 23 s.", "BoltzTraP2, band interpolation and search for valleys (7 atoms, 8 bands, 126 irreducible k-points): 3 s on 4 vCPUs (AMD EPYC).", "Together these used 1.8 vCPU-hours."]}}